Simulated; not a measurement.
{"series": "Pairs of P on a site of Si with a defect on a site of C in 3C-SiC, at the charge +2", "what_changes": "the partner", "about": "These values are gathered from the members' own records, and the series may have further members that aren't given here. A pair of members is compared in the methods that have both. The methods disagree on it if two put it in opposite orders, each by more than any stated margin, and it's otherwise too close to tell if one is within that margin. Signs are counted likewise. A percentage is null where the mean size is within the margin. Agreement between methods doesn't show that they're right.", "quantities": [{"quantity": "the relaxation volume with the Fermi level tied to the conduction band's edge, in Å³", "methods_and_checks": ["Plane-wave PAW DFT, from supercells' stresses, with each method on its own lattice. Against measurements, and as a share of their mean size, HSE06 missed the volumes of 12 dopants in Si, Ge, GaAs and diamond by 20% on average, the pressure shifts of 16 levels in Si, Ge, GaAs and InP by 19%, and the traceless dipoles of 6 defects in Si and diamond by 26%, with every clear sign right. Most of those levels' shifts are largely the band's own. No other host was checked, and so no oxide or nitride."], "members": [{"member": "O on a site of C", "note": "In the search this pair lay above its separated parts at every Fermi level, so it isn't bound, and would last only while they can't move.", "HSE06": -1.4, "DD-r²SCAN": -1.2, "r²SCAN": -1.1}, {"member": "a vacancy of C", "HSE06": -2.5, "DD-r²SCAN": -2.1, "r²SCAN": -2.0}], "agreement": {"margin": 0.7, "all methods": {"on_each_member's_sign": {"agree": 2, "disagree": 0}, "on_each_pair's_order": {"agree": 1, "disagree": 0}}, "DD-r²SCAN against HSE06": {"on_each_member's_sign": {"agree": 2, "disagree": 0}, "on_each_pair's_order": {"agree": 1, "disagree": 0}, "mean_difference": 0.3, "mean_absolute_difference_as_percent_of_the_mean_size": 15.4, "mean_absolute_difference_in_changes_between_members_as_percent_of_their_mean_size": 18.2}, "r²SCAN against HSE06": {"on_each_member's_sign": {"agree": 2, "disagree": 0}, "on_each_pair's_order": {"agree": 1, "disagree": 0}, "mean_difference": 0.4, "mean_absolute_difference_as_percent_of_the_mean_size": 20.5, "mean_absolute_difference_in_changes_between_members_as_percent_of_their_mean_size": 18.2}}}]}